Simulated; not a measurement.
{"title": "Ordered monolayers of R–CH=CH₂ (R = butyl) on Ge(100)-(2×1), with one H on each dimer atom", "method": "Plane-wave PAW DFT in VASP 6.6.1, at 0 K with no vibrations. rev-vdW-DF2 relaxed the structures, and r²SCAN+rVV10, optB88-vdW and BEEF-vdW are single points on those. The three vdW-DFs use VASP's recommended PAW datasets at 500 eV, and r²SCAN+rVV10 harder ones at 600 eV. The single points have real-space projectors, a dipole correction and on a metal a finer mesh of k-points than the relaxations. Smearing is Gaussian, of 0.15 eV on a metal and otherwise 0.03, and energies are extrapolated to none. At each density, rigid molecules with extended chains were packed from random starts, the learned potential PET-MAD-S with D3 relaxed and varied the best of those, and DFT relaxed the lowest few. The free molecule is the lowest of up to four conformers, with its chain extended.", "known_errors": "This kind of calculation missed our marks against measured monolayers, each of which was compared at its measured density, or else at the one with the lowest energy per molecule. For 33 layers the change of work function was off by 0.5 to 0.6 eV (69 to 87%, by the functional), mostly too negative, which is about as poor as guessing one value. Only 8 of those were measured from a clean face, and there rev-vdW-DF2 was off by 0.4 eV (56%). The tilts of 22 were off by 23° (109%), mostly too large. The thicknesses of 13 were off by 18%, and the densities of 18 by 19%, both mostly too small. The energies are unchecked. A second, harder search of 55 random layers found a packing over 0.1 eV lower for 3 of them, by up to 0.3 eV (16%). It moved their changes of work function, which depend strongly on the packing, by about 0.14 eV (12%) on average, and by up to 1.6 eV. Finer k-points moved 16 layers' energies by at most 0.02 eV (0.3% on average). The layer is a perfect crystal with at most three molecules in its cell, on a flat face. So small a cell can space the heads unevenly, which overstates a layer's crowding. A real layer has disordered chains, domains and pinholes, and may rebuild the face, as thiolates do on Cu, Ag and Au by binding adatoms. The search started from the stated form of the head, with acidic protons free to move, so another form may be lower. No barrier to forming the layer, or to its falling apart, was calculated. The energies leave out the entropy that a gas loses on binding, and any solvent, so they don't by themselves say which density forms. ", "face": {"name": "Ge(100)-(2×1), with one H on each dimer atom", "made": "The slab was cut from the bulk crystal, with 7 atomic layers and an H-capped back. The lowest 2 layers and their H are held. It keeps the lattice constants of r²SCAN+rVV10, and was relaxed again in each layer's own cell."}, "molecule": {"formula": "C₆H₁₂", "smiles": "C=CCCCC", "R": "butyl"}, "equation": "Ge–H* + R–CH=CH₂ → Ge–CH₂CH₂R*", "notation": "* marks what is on the face, and a negative energy is downhill from the clean face and the gas. A tilt is from the face's normal, and the thickness runs from the clean face's highest atom to each molecule's highest, both other than H, and is averaged over the cell's molecules. The change of work function is that of the vacuum level over the face, against that under the slab. It leaves out band bending.", "layers": [{"molecules_per_nm²": 3.13, "area_per_molecule_Å²": 32.0, "molecules_in_the_cell": 1, "k_points": "2×4", "energy_of_the_equation_per_molecule_eV": {"rev-vdW-DF2": -1.62, "r²SCAN+rVV10": -1.73, "optB88-vdW": -1.77, "BEEF-vdW": -1.35}, "energy_per_area_in_rev-vdW-DF2_eV_per_nm²": -5.0, "change_of_work_function_eV": {"rev-vdW-DF2": -0.65, "r²SCAN+rVV10": -0.65, "optB88-vdW": -0.66, "BEEF-vdW": -0.67}, "tilt_of_each_tail_degrees": [61], "thickness_Å": 5.3, "gauche_bonds_within_the_cell's_tails": 0, "each_molecule's_bonds_to_the_face_Å": ["C–Ge 2.00"], "packings_relaxed_with_the_potential": 80, "DFT's_other_packings_above_it_eV_per_molecule": [0.13, 0.15]}], "structure_of_one_layer": {"molecules_per_nm²": 3.13, "cell_Å": [[5.657, -5.657, 0.0], [2.828, 2.828, 0.0], [0.0, 0.0, 42.0]], "atoms_Å": ["Ge 2.83 0.00 1.94 held", "H 1.98 -0.85 1.01 held", "H 3.68 0.85 1.01 held", "Ge 5.66 -2.83 1.94 held", "H 4.81 -3.67 1.00 held", "H 6.50 -1.98 1.00 held", "Ge 4.24 -1.41 3.35 held", "Ge 1.41 1.41 3.35 held", "Ge 2.85 -2.85 4.81", "Ge 5.64 -5.64 4.80", "Ge 4.24 -4.25 6.32", "Ge 1.41 -1.41 6.18", "Ge 5.67 -2.85 7.82", "Ge 2.83 0.01 7.59", "Ge 1.50 1.34 9.19", "Ge 4.16 -1.36 9.15", "Ge 0.54 -0.53 10.51", "Ge 5.11 0.51 10.42", "H 5.47 0.13 11.89", "C 3.12 2.81 12.43", "C 2.40 4.15 12.62", "C 2.39 4.64 14.07", "C 1.69 5.99 14.23", "C 1.68 6.55 15.65", "C 0.96 7.90 15.73", "H 2.59 1.99 12.94", "H 4.14 2.84 12.85", "H 2.88 4.92 11.99", "H 1.36 4.06 12.26", "H 3.44 4.72 14.44", "H 1.91 3.88 14.72", "H 2.16 6.72 13.55", "H 0.64 5.89 13.88", "H 1.20 5.83 16.33", "H 2.72 6.65 16.01", "H 1.01 8.33 16.75", "H -0.10 7.80 15.46", "H 1.42 8.63 15.04"]}, "run_times": ["rev-vdW-DF2 relaxation of a molecule in VASP, with the learned potential PET-MAD-S choosing the steps, 2 runs (18 atoms): 209 to 365 s each on 32 vCPUs (AMD EPYC).", "single points of a molecule in VASP, in rev-vdW-DF2, optB88-vdW, BEEF-vdW (18 atoms): 253 s on 32 vCPUs (AMD EPYC).", "single points of a molecule in VASP, in r²SCAN+rVV10 (18 atoms): 508 s on 32 vCPUs (AMD EPYC).", "search over packings with the learned potential PET-MAD-S and D3 (38 atoms): 269 s on 16 vCPUs (AMD EPYC).", "rev-vdW-DF2 relaxation in VASP, with the learned potential PET-MAD-S choosing the steps, 5 runs (20 to 38 atoms): 382 to 2,160 s each on 16 vCPUs (AMD EPYC).", "single points in VASP, in rev-vdW-DF2, optB88-vdW, BEEF-vdW, 2 runs (20 to 38 atoms): 802 to 1,188 s each on 16 vCPUs (AMD EPYC).", "single points in VASP, in r²SCAN+rVV10, 2 runs (20 to 38 atoms): 413 to 460 s each on 32 vCPUs (AMD EPYC, Intel Xeon).", "single points in VASP, in rev-vdW-DF2, with spin (38 atoms): 425 s on 16 vCPUs (AMD EPYC)."]}